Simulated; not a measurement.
{"property": "local vibrational modes of a defect", "host": "monoclinic HfO₂", "formula": "HfO2", "defect": "an interstitial N paired with an interstitial N", "symbol": "N_i–N_i", "charge": "0", "space_group_of_the_host": "P2_1/c", "series": ["Local modes of an interstitial N paired with another defect, in monoclinic HfO₂", "Local modes of N_i–N_i in monoclinic HfO₂, by charge", "Local modes of N_i–N_i(0) across hosts"], "method": "Every value is calculated by DFT, and not measured, in the plane-wave PAW program VASP 6.6.1, and is in the meta-GGA r²SCAN unless it's under another method's name. The cell has 96 sites, on the lattice of r²SCAN in our DFT code, with one mean-value k-point, a cutoff of 500 eV and the PAW files Hf_sv_GW, N_GW_new and O_GW_new. Each run began with a rough one in PBEsol. The form and spin that it starts from were the lowest at this charge in HSE06, in a search of many sites, shapes and spins in our DFT code, on an earlier build, in which this charge is stable for some Fermi levels. That leaves out states whose carrier spreads into the host's bands. Such a search misses a lower form in about 4% of cases. r²SCAN relaxed that start, and moved each light atom (N#2 and N#1) by ±0.02 Å along three axes. The other force constants began as the perfect supercell's in r²SCAN, with guessed springs for new bonds. Those that a local mode needs were then calculated, by further moves along it, until at least 95% of it lay along calculated moves. That analysis is by our own code. To compare methods, the screened hybrid HSE06 and the GGAs PBEsol and RPBE were each set to relax the defect in that cell, and to move it there along the highest of those modes, up to three (only the highest of a degenerate set), allowing for a small change in their shape. All keep that one lattice. Each method's own would change its values. There is no dispersion term, spin–orbit coupling, temperature or zero-point expansion of the lattice.", "lab_check": "For modes of heavier atoms, r²SCAN passed a check against 45 measured lines in semiconductors, with none in an oxide. It found no mode for one. Its harmonic values of the rest were 2.0% off on average and 9% at worst, and its changes between defects in one host were 8% off, with the right sign in 269 of the 270 that were over 3%. HSE06 was about 2% off, and PBEsol and RPBE 3 to 4% too low. Over both H and heavier atoms, 45 isotope shifts were 4.6% off. Most of the measured lines were read in abstracts, reviews and tables, and no mode in a gap of the host's bands was among them.", "known_error": "In 95 defects in oxides, nitrides and other crystals with wide gaps, a cell of about twice this size changed local modes by 0.5% on average and 2.6% at most, but for one that relaxed otherwise. A 2×2×2 k-mesh changed those of about 120 defects by 0.2% on average and 3% at most. Harder PAW files at 950 eV changed 115 defects' modes by 0.5% on average and 7% at most. Moving every atom changed three defects' by at most 0.2%. A mode near a band's edge can count as local in one cell and not in another, and one can be missed if it's weakly localised, above all in a gap, or if it lies mostly on a displaced neighbour. Under 1,000 cm⁻¹ HSE06's values, which come from its forces, are now and then rough. ", "definitions": "A local mode here lies outside the perfect crystal's phonon bands (over 1% above their top, or in a gap and 2.5% clear of them), and has at least 30% of its kinetic energy on the light atoms and their neighbours. The defect's other atoms may have modes of their own, which are given apart, and only where they were calculated and lie over 2% above the bands. The point group is that of the atoms within about 3 Å of the defect, to 0.05 Å. Modes that it makes degenerate are given as one, at their mean, since the cell's shape and its k-points can split them, and can lower the point group too. Wavenumbers are harmonic unless they're called anharmonic, and are for each element's commonest isotope. Whether a mode shows in infrared absorption or Raman scattering isn't calculated. A light atom's force constants and own wavenumbers are with every other atom held, along its three principal axes, and aren't lines of a spectrum. Its quartiles are those of the wavenumbers among which its kinetic energy along that axis is shared once all atoms move. Inside the host's bands these are rough, since they rest mostly on the perfect crystal's force constants, and are no sharp lines. A small v is a vacancy.", "structure_in_r²SCAN": {"shape": "One N lies between the sites, with 1 N at 1.13 Å, 6 O at 2.12 to 2.71 Å and 3 Hf at 2.26 to 2.87 Å. One N lies between the sites, with 1 N at 1.13 Å, 6 O at 2.05 to 2.60 Å and 4 Hf at 2.35 to 2.73 Å. Those two atoms are 1.13 Å apart.", "point_group": "C1", "atoms_Å": {"N#1": "0.000 0.000 0.000", "N#2": "0.865 -0.259 0.674", "Hf#3": "-1.739 0.052 1.440", "Hf#4": "1.267 -2.564 0.912", "Hf#5": "1.730 -0.343 -1.763", "Hf#6": "3.468 0.090 1.338", "Hf#7": "-1.205 2.287 -1.245", "O#8": "-0.165 -1.444 1.998"}, "largest_force_left_eV/Å": 0.007}, "electrons_in_r²SCAN": {"net_spin_μB": 0, "least_gap_within_one_spin_at_the_k_point_eV": 3.16, "energies_of_other_net_spins_above_it_unrelaxed_eV": {"2 μB": 3.04}}, "top_of_the_host's_phonon_bands_in_r²SCAN": "820 cm⁻¹, from the force constants of a perfect cell of 144 sites. Those lack the long-range field of the longest longitudinal optical waves, which may lie higher, or in a gap. Without that field a gap among the optical bands can also close, and a mode in it then isn't listed.", "local_modes": [{"r²SCAN_wavenumber_cm⁻¹": 2112, "degeneracy": 1, "lies": "157% above the host's phonon bands", "motion": "It mainly stretches N#1–N#2.", "shares_of_its_kinetic_energy": {"N#2": 0.5, "N#1": 0.5}, "moves_for_a_longest_of_1": {"N#1": "-0.77 0.21 -0.60", "N#2": "0.80 -0.21 0.56"}, "changes_of_bonds_with_those_moves": {"N#1–N#2": 2.0, "N#2–Hf#4": -0.4, "N#2–Hf#5": 0.25, "N#2–Hf#6": -0.88, "N#2–Hf#3": 0.63, "N#1–Hf#3": -0.22, "N#1–Hf#5": 0.15, "N#1–Hf#7": -0.75}, "isotopes_in_r²SCAN": [{"change": "¹⁵N in place of ¹⁴N at N#2 and N#1", "wavenumber_cm⁻¹": 2041, "shift_cm⁻¹": -71.3}], "by_method_cm⁻¹": {"r²SCAN": 2112, "HSE06": 2303, "PBEsol": 1954, "RPBE": 2013}, "methods'_range_as_%_of_their_mean": 16.6}], "light_atoms_in_r²SCAN": [{"atom": "N#2", "neighbours_Å": {"N#1": 1.127, "Hf#4": 2.352, "Hf#5": 2.587, "Hf#6": 2.709, "Hf#3": 2.732}, "principal_axes": [{"axis": "-0.81 0.22 -0.55", "force_constant_eV/Å²": 116.8, "own_wavenumber_cm⁻¹": 1506, "quartiles_cm⁻¹": [220, 740, 2110]}, {"axis": "-0.24 0.72 0.65", "force_constant_eV/Å²": 11.3, "own_wavenumber_cm⁻¹": 469, "quartiles_cm⁻¹": [380, 450, 560]}, {"axis": "0.54 0.65 -0.53", "force_constant_eV/Å²": 4.96, "own_wavenumber_cm⁻¹": 310, "quartiles_cm⁻¹": [140, 250, 370]}]}, {"atom": "N#1", "neighbours_Å": {"N#2": 1.127, "Hf#3": 2.259, "Hf#5": 2.493, "Hf#7": 2.869}, "principal_axes": [{"axis": "-0.77 0.22 -0.60", "force_constant_eV/Å²": 116.7, "own_wavenumber_cm⁻¹": 1505, "quartiles_cm⁻¹": [220, 680, 2110]}, {"axis": "0.64 0.33 -0.69", "force_constant_eV/Å²": 15.8, "own_wavenumber_cm⁻¹": 554, "quartiles_cm⁻¹": [470, 570, 640]}, {"axis": "-0.05 0.92 0.39", "force_constant_eV/Å²": 5.26, "own_wavenumber_cm⁻¹": 320, "quartiles_cm⁻¹": [190, 270, 380]}]}], "bonds_by_method_Å": {"N#1–N#2": {"r²SCAN": 1.127, "HSE06": 1.109, "PBEsol": 1.15, "RPBE": 1.143}}, "host_crystal": {"primitive_cell_Å": ["5.1136 0.0000 -0.0068", "0.0000 5.1816 0.0000", "-0.8647 0.0000 5.2237"], "supercell_matrices": {"96 sites": [[0, 0, -2], [2, 0, 1], [-1, -2, 0]]}}, "run_times": ["r²SCAN relaxation, force constants and local modes, in VASP, in the small cell (98 atoms): 1,677 s on 32 vCPUs (AMD EPYC).", "HSE06 relaxation and displacements, in VASP, in the small cell (98 atoms): 5,967 s on 32 vCPUs (Intel Xeon).", "PBEsol relaxation and displacements, in VASP, in the small cell (98 atoms): 1,134 s on 16 vCPUs (AMD EPYC).", "RPBE relaxation and displacements, in VASP, in the small cell (98 atoms): 1,901 s on 16 vCPUs (AMD EPYC).", "r²SCAN single point at another spin, in VASP, in the small cell (98 atoms): 280 s on 32 vCPUs (AMD EPYC)."]}